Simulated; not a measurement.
{"formula": "YSc3Pd8Sn4", "space_group": "R-3m", "property": "orbital make-up of the electronic states", "method": {"name": "r²SCAN, with Löwdin's projections of the states", "program": "our DFT code", "known_error": "In our tests on 61 crystals, our DFT code and VASP agreed within 0.05 eV on a centre and 1 point on a share nine times in ten, but another choice of orbitals often changes a share by 10 to 60% of itself, and typically moves a centre by 0.1 eV, or by 0.3 for an early metal's d and 0.7 for a metal's p."}, "notes": ["Our DFT code projects the states on free atoms' orbitals, made orthogonal by Löwdin's method, and our own script averages over energy, so counts and shares are approximate.", "A shell's centre is the mean energy of the middle 80% of its filled states, over all its element's atoms, and its marks are the means around their 10% and 90% points. Its count includes its share of the bonds, so a formally empty shell has one too.", "Energies are from the Fermi level, and states are counted down to −12 eV, or −17 for Y 4d, Sc 3d, Sn 5s and Sn 5p. A shell may have gaps between its marks, so its centre is a mean and needn't be a level. Weight in a distant band can pull a mark far out, and the centre too.", "Densities of states are of both spins, and are converged to about 5%, except beside narrow peaks and in dips. Those at the Fermi level are averaged over about 0.1 eV, so beside a steep edge they take in its tail.", "The rest of the states lies in shells that aren't named, such as most elements' outer s, or in no orbital, as between the atoms. Most metals' empty p shells aren't projected on, so their neighbours' counts and shares take in part of that weight.", "The d shells of Y and Sc are wide enough to take in part of the neighbours' states, so their weight in the filled states and at the Fermi level can be too high.", "These states are calculated without spin–orbit coupling, which would split Sn 5p."], "structure": {"cell": {"a": 4.639, "c": 46.386}, "sites": [["Y", "3a", 0, 0, 0], ["Sc", "3b", 0, 0, 0.5], ["Sc", "6c", 0, 0, 0.2474], ["Pd", "6c", 0, 0, 0.065], ["Pd", "6c", 0, 0, 0.1859], ["Pd", "6c", 0, 0, 0.3051], ["Pd", "6c", 0, 0, 0.4387], ["Sn", "6c", 0, 0, 0.1257], ["Sn", "6c", 0, 0, 0.3768]], "relaxed_in": "r²SCAN", "starting_structure": "a guess, made by putting other elements into another crystal's structure, and relaxing or resizing it with learned potentials"}, "values": {"filled_shells": {"Y 4d": {"electrons_per_atom": 2.0, "centre_eV": -2.77, "lower_mark_eV": -6.5, "upper_mark_eV": -0.4}, "Sc 3d": {"electrons_per_atom": 1.7, "centre_eV": -2.65, "lower_mark_eV": -5.7, "upper_mark_eV": -0.3}, "Pd 4d": {"electrons_per_atom": 9.3, "centre_eV": -3.44, "lower_mark_eV": -4.7, "upper_mark_eV": -2.0}, "Sn 5s": {"electrons_per_atom": 1.3, "centre_eV": -8.14, "lower_mark_eV": -9.3, "upper_mark_eV": -2.6}, "Sn 5p": {"electrons_per_atom": 3.0, "centre_eV": -3.33, "lower_mark_eV": -5.5, "upper_mark_eV": -0.5}}, "states_at_the_fermi_level_per_eV_per_atom": 0.42, "mean_states_per_eV_per_atom_in_ranges_from_the_fermi_level": {"−1.5 to 0 eV": 0.54, "−0.3 to 0 eV": 0.46, "0 to 0.3 eV": 0.45, "0 to 1.5 eV": 0.36}, "shares_at_the_fermi_level_percent": {"Pd 4d": 28, "Sn 5p": 27, "Sc 3d": 26, "Y 4d": 7, "Sn 5s": 2, "the rest": 9}, "states_at_the_fermi_level_per_eV_per_atom_of_its_element": {"Y 4d": 0.5, "Sc 3d": 0.59, "Pd 4d": 0.24, "Sn 5s": 0.035, "Sn 5p": 0.46}}, "ground_state": {"method": "r²SCAN", "program": "our DFT code", "energy_above_hull_meV_per_atom": 6, "magnetic_order": "none"}, "notes_on_the_results": {"notes": ["Within 1.5 eV of the Fermi level the density of states, per eV and atom and averaged over about 0.1 eV, is highest (0.78) at −1.15 eV. It stays above half of that from −1.43 to +0.47 eV. Within 1.5 eV of the Fermi level it is lowest (0.26) at +1.10 eV."]}, "run_times": {"this_property": ["Our DFT code, r²SCAN single point with density of states (16 atoms, 9×9×9 k-mesh, 16×16×16 k-mesh for the density of states): 93 s on 16 vCPUs (AMD EPYC)."]}}